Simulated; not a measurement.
{"formula": "AgAlSiSe4", "space_group": "I-4", "property": "effective masses", "method": {"name": "r²SCAN+rVV10 without spin–orbit coupling or phonons, as the bare bands' conductivity masses, averaged over each edge's carriers at 300 K", "program": "The DFT code and BoltzTraP2 26.3.1", "known_error": "In our tests against HSE06 with spin–orbit coupling, r²SCAN's mean masses were 8% off for the electrons of 12 semiconductors and 13% off for the holes of nine, which were mostly too light."}, "notes": ["A carrier's mass is the harmonic mean over directions.", "The distance to the next band is the least at one k-point, among the states within 0.1 eV of the edge.", "Coordinates of k are in the reciprocal axes of the conventional cell.", "The remaining notes are on the crystal's structure and ground state.", "r²SCAN+rVV10 puts Cu's and Ag's filled d levels too high, so such a compound's gap is typically 0.6 to 1.1 eV too narrow, and can close."], "values": {"electron_mass_mₑ": 0.27, "electron_masses_by_direction_mₑ": {"in the ab plane": 0.21, "along c": 0.56}, "electron_density_of_states_mass_mₑ": 0.29, "effective_density_of_conduction_states_at_300_K_per_cm3": 3.8e+18, "conduction_bottom_at": "Γ", "distance_to_the_next_conduction_band_eV": 0.33, "hole_mass_mₑ": 1.1, "hole_masses_by_direction_mₑ": {"in the ab plane": 0.94, "along c": 1.6}, "hole_density_of_states_mass_mₑ": 2.7, "effective_density_of_valence_states_at_300_K_per_cm3": 1.1e+20, "valence_top_at": "near k = (0.04, 0.64, 0)", "distance_to_the_next_valence_band_eV": 0.64}, "structure": {"cell": {"a": 5.766, "c": 10.184}, "sites": [["Ag", "2a", 0, 0, 0], ["Al", "2c", 0, 0.5, 0.25], ["Si", "2b", 0, 0, 0.5], ["Se", "8g", 0.2166, 0.2304, 0.6354]], "relaxed_in": "r²SCAN+rVV10", "starting_structure": "a guess, made by putting other elements into a structure that a learned potential had relaxed, and scaling its cell"}, "ground_state": {"method": "r²SCAN+rVV10", "program": "dft", "energy_above_hull_meV_per_atom": 0, "magnetic_order": "none"}, "run_times": {"this_property": ["r²SCAN+rVV10 single point with band energies, 2 runs (7 atoms, 4×4×4 k-mesh): 17 s (bands at 71 k-points) and 19 s (bands at 48 k-points) on 4 vCPUs (AMD EPYC).", "r²SCAN+rVV10 single point with band energies, 4 runs (7 atoms, 4×4×4 k-mesh): from 12 s (bands at 320 k-points) to 16 s (bands at 256 k-points) on 16 vCPUs (AMD EPYC), summing to 58 s.", "BoltzTraP2, band interpolation and Boltzmann transport (7 atoms, 5 bands, 616 irreducible k-points): 27 s on 4 vCPUs (AMD EPYC).", "Together these used 20 vCPU-minutes."]}}